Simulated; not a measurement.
{"subject": "A substitution in water: the Si–N bond of Si(OH)₃–NH₂, attacked in water by NH₃, with 3 further water molecules", "context": "The cluster is a free molecule that stands for one site of silicon nitride, with no lattice to hold it. The etchant is met in ammonia and the SC-1 clean. Clusters and etchants are crossed systematically, so this needn't be a workable etch, and one step's rate isn't a film's etch rate.", "cluster_smiles": "O[Si:1](O)(O)[NH2:2]", "etchant_smiles": "[NH3:3]", "numbered_atoms": "1 is the centre, 2 leaves it, and 3 or an atom like it attacks. Protons on N, O, S and halogens are free to move, so the names are of the starting forms.", "total_charge": 0, "method": {"search": "A learned potential (OrbMol-v2), with a correction for the solvent that we fitted to DFT, searched at random for the complexes, intermediates and saddles, with protons passing directly or by way of the other molecules. It kept only paths on which the named etchant breaks the named bond, though a water may bind the centre too, and which leave the cluster's other bonds whole. So an attack by another of the molecules, on another bond or on a capping group may be faster. Most of that search ran on a quicker network that we taught to copy the potential, which then refined the lowest. All structures are closed shells, so no path by way of radicals, or of the solid's own electrons and holes, was searched.", "structures_and_vibrations": "B3LYP-D4 in PySCF, in a C-PCM continuum of water with SMD's radii (but at least 2 Å for metals), then converged the lowest candidates, followed each saddle downhill to both its ends by relaxations in short steps, and gave the vibrations, by differences of its forces. Its basis is def2-SVP on H to F, and def2-TZVP on heavier atoms without the main groups' f functions, with diffuse functions on N, chalcogens and halogens. Every structure, vibration and energy here is from DFT or beyond. ", "energies": "Final energies are single points by PySCF, in the def2-TZVPD basis with density fitting, in SMD's continuum of water at 25 °C, with SMD18's radii for Br and I and at least 2 Å for each metal. Elements past Kr have def2's scalar-relativistic core potentials, and there is no other relativity, no spin–orbit coupling and no counterpoise correction. The second continuum is C-PCM, with 1.2 times the van der Waals radii (1.32 Å for H, and at least 2.4 Å for metals) and no surface tensions. The values in a vacuum are on the same structures. There most ions with two or more negative charges don't bind their last electrons, which only the basis holds in. CCSD(T) is a composite estimate of its basis limit in a vacuum, with ωB97M-V's solvation energy added: Hartree–Fock in quadruple zeta, MP2's correlation extrapolated from triple and quadruple zeta (both by PySCF), and Psi4's DLPNO-CCSD(T) less its local MP2 in triple zeta, with its normal cut-offs, but for a tight one on pairs and looser ones on triples. The bases are jun-cc-pV(n+d)Z for H, B to F and Al to Cl, cc-pwCVnZ for the d block, and aug-cc-pwCVnZ less its highest diffuse shell for the heavier p block, with core potentials from Cu on. The d block's outer cores and the heavier p block's d shells are correlated, and other cores are frozen. On 14 small reactions of ours, the local approximation was 0.014 eV (0.6% of their mean size) from canonical CCSD(T) on average, and at most 0.04 eV (3%), and bound every complex a little too weakly.", "charges_and_bond_orders": "Charges, Wiberg's bond orders (both in intrinsic atomic orbitals) and frontier levels are ωB97M-V's in SMD. Atoms are numbered by their lines in that point's own structure, and angles are in degrees.", "free_energies": "A free energy adds to each method's energy the zero-point and thermal terms of a rigid rotor and harmonic oscillator, with Grimme's free-rotor entropy for soft modes, at 1 mol/L. Each state is the lowest arrangement that was found for it, with no symmetry number or entropy of conformers, so values are for one bond. Changes of conformer and of hydrogen bonds, the moves of protons away from an intermediate's centre or within the reactants' and products' complexes, and a metal's uptake of water are all taken to be fast.", "barriers_and_rates": "The barrier is the largest rise in free energy along the path, from the separate reactants, their complex, or any intermediate that is reached before that rise's top. B3LYP-D4, with estimated thermal terms, judges which minima off the path are so reached. But where such a minimum seemed deep enough to raise the barrier, and its way in lay within about 30 kJ/mol of that top, ωB97M-V at 25 °C settles it for all methods. Every method's barrier is along the path that is lowest by ωB97M-V, which needn't be its own lowest. Rates are Eyring's, with no tunnelling or recrossing. The continuum is that of pure water at 25 °C at every temperature, which is a rough stand-in for a hot or concentrated bath, and its own entropy is counted in the energy. Bringing molecules together costs a gas's entropy here, so a barrier from the separate reactants probably grows too fast with temperature, by roughly 15 kJ/mol in 100 K, and these rates give no reliable activation energy."}, "known_errors": "These calculations missed their check against measurements, in every method. On 31 measured rates of molecules in water, ωB97M-V's barriers are 13 kJ/mol (17%) off on average, which is over a hundredfold in rate. It orders 49 of 53 clearly different pairs of molecules' rates rightly, but its differences are about as far off as the measured ones are large. Against 19 etch rates of Si, Ge and their compounds, each taken as one site's barrier, it's 27 kJ/mol (30%) off, and orders only 16 of 21 clear pairs rightly, so it doesn't predict selectivities. Its 22 activation energies are 30 kJ/mol (51%) too low on average. No molecule tested an oxidation, fluoride's attack on Si, or any bond of Si or Ge but Si–O, and nothing tested HfO₂, ZrO₂, a low-k film or any III–V compound but AlN. For Si–N bonds, ωB97M-V's barriers are 38 kJ/mol (40%) too low on average against six etch rates of silicon nitride, and they wrongly make it faster than silica in dilute HF. In our own tests, three new searches in place of the one, with an earlier and less thorough way of following them up, moved 102 barriers by 4 kJ/mol (6%) on average, 13 of them by over 10, and by at most 26. Converging and vibrating the structures again in a triple-zeta basis on every atom moved 21 smaller cases' barriers by 1.2 kJ/mol (1.4%) on average, and by at most 4. The forces leave out the grid's response. Adding it, on a finer grid, moved 34 structures' free energies by 0.3 kJ/mol on average (0.4% of a typical barrier), and by at most 3.", "separate_reactants": {"about": "The zero of every level is the cluster alone at 1 mol/L, and the etchant together with its waters at 1 mol/L, each in the continuum.", "cluster": {"centre": "Si2", "centre's_charge": 1.91, "centre's_neighbours": [{"atoms": "Si2–N1", "group": "NH₂, which leaves", "length_ang": 1.694, "bond_order": 0.83, "charge": -1.07, "hydrogen_bonds_accepted": 0}, {"atoms": "Si2–O3", "group": "OH", "length_ang": 1.649, "bond_order": 0.73, "charge": -0.92, "hydrogen_bonds_accepted": 0, "angle_from_the_leaving_atom": 118}, {"atoms": "Si2–O4", "group": "OH", "length_ang": 1.646, "bond_order": 0.74, "charge": -0.92, "hydrogen_bonds_accepted": 0, "angle_from_the_leaving_atom": 104}, {"atoms": "Si2–O5", "group": "OH", "length_ang": 1.644, "bond_order": 0.73, "charge": -0.92, "hydrogen_bonds_accepted": 0, "angle_from_the_leaving_atom": 111}], "highest_filled_eV": -10.012, "lowest_empty_eV": 0.642}, "etchant_with_its_waters": {"molecules": "NH₃ + 3 H₂O", "highest_filled_eV": -10.594, "imaginary_modes_counted_as_real_per_cm": ["14i"]}}, "mechanism": "associative: the centre takes a new group, and the bond breaks afterwards", "lowest_path_found": [{"point": "the reactants' complex", "molecules": "SiH₅NO₃ + NH₃ + 3 H₂O", "free_energy_at_25_C_kJ_per_mol": {"ωB97M-V": 14.7, "PBE0-D3(BJ)": 7.2, "r²SCAN-D4": 5.3, "LC-ωPBE-D3(BJ)": 16.3, "CCSD(T)": 16.5, "ωB97M-V in C-PCM": 12.9}, "energy_without_thermal_terms_by_ωB97M-V_kJ_per_mol": -52.3, "centre": "Si2", "centre's_charge": 1.89, "centre's_neighbours": [{"atoms": "Si2–N5", "group": "NH₂, which leaves", "length_ang": 1.733, "bond_order": 0.74, "charge": -1.03, "hydrogen_bonds_accepted": 1}, {"atoms": "Si2–O1", "group": "OH", "length_ang": 1.625, "bond_order": 0.79, "charge": -0.97, "hydrogen_bonds_accepted": 0, "angle_from_the_leaving_atom": 113}, {"atoms": "Si2–O3", "group": "OH", "length_ang": 1.641, "bond_order": 0.75, "charge": -0.95, "hydrogen_bonds_accepted": 0, "angle_from_the_leaving_atom": 108}, {"atoms": "Si2–O4", "group": "OH", "length_ang": 1.642, "bond_order": 0.75, "charge": -0.95, "hydrogen_bonds_accepted": 0, "angle_from_the_leaving_atom": 108}], "imaginary_modes_counted_as_real_per_cm": ["36i"]}, {"point": "saddle 1", "what": "Between the two ends of its descents, Si2–N6 forms.", "unstable_mode_per_cm": "85i", "that_mode_mostly_changes": ["Si2–N6"], "free_energy_at_25_C_kJ_per_mol": {"ωB97M-V": 50.2, "PBE0-D3(BJ)": 49.3, "r²SCAN-D4": 41.6, "LC-ωPBE-D3(BJ)": 52.4, "CCSD(T)": 54.6, "ωB97M-V in C-PCM": 59.2}, "energy_without_thermal_terms_by_ωB97M-V_kJ_per_mol": -21.8, "centre": "Si2", "centre's_charge": 1.84, "centre's_neighbours": [{"atoms": "Si2–N5", "group": "NH₃, which leaves", "length_ang": 1.898, "bond_order": 0.47, "charge": -0.77, "hydrogen_bonds_accepted": 0}, {"atoms": "Si2–O1", "group": "OH", "length_ang": 1.642, "bond_order": 0.75, "charge": -0.94, "hydrogen_bonds_accepted": 0, "angle_from_the_leaving_atom": 95}, {"atoms": "Si2–O3", "group": "OH", "length_ang": 1.656, "bond_order": 0.72, "charge": -0.92, "hydrogen_bonds_accepted": 0, "angle_from_the_leaving_atom": 92}, {"atoms": "Si2–O4", "group": "O", "length_ang": 1.578, "bond_order": 0.99, "charge": -1.09, "hydrogen_bonds_accepted": 2, "angle_from_the_leaving_atom": 102}, {"atoms": "Si2–N6", "group": "NH₃", "length_ang": 2.595, "bond_order": 0.16, "charge": -0.82, "hydrogen_bonds_accepted": 0, "angle_from_the_leaving_atom": 172}], "other_imaginary_modes_counted_as_real_per_cm": ["35i"]}, {"point": "intermediate 1", "what": "an adduct", "molecules": "SiH₈N₂O₃ + 3 H₂O", "free_energy_at_25_C_kJ_per_mol": {"ωB97M-V": 33.5, "PBE0-D3(BJ)": 30.2, "r²SCAN-D4": 24.5, "LC-ωPBE-D3(BJ)": 28.6, "CCSD(T)": 34.0, "ωB97M-V in C-PCM": 46.0}, "energy_without_thermal_terms_by_ωB97M-V_kJ_per_mol": -37.0, "centre": "Si2", "centre's_charge": 1.82, "centre's_neighbours": [{"atoms": "Si2–N5", "group": "NH₃, which leaves", "length_ang": 1.961, "bond_order": 0.42, "charge": -0.76, "hydrogen_bonds_accepted": 0}, {"atoms": "Si2–O1", "group": "OH", "length_ang": 1.675, "bond_order": 0.7, "charge": -0.92, "hydrogen_bonds_accepted": 0, "angle_from_the_leaving_atom": 87}, {"atoms": "Si2–O3", "group": "O", "length_ang": 1.602, "bond_order": 0.88, "charge": -1.05, "hydrogen_bonds_accepted": 3, "angle_from_the_leaving_atom": 94}, {"atoms": "Si2–O4", "group": "OH", "length_ang": 1.676, "bond_order": 0.7, "charge": -0.92, "hydrogen_bonds_accepted": 0, "angle_from_the_leaving_atom": 86}, {"atoms": "Si2–N6", "group": "NH₃", "length_ang": 2.024, "bond_order": 0.41, "charge": -0.77, "hydrogen_bonds_accepted": 0, "angle_from_the_leaving_atom": 174}], "imaginary_modes_counted_as_real_per_cm": ["16i"]}, {"point": "saddle 2", "what": "Between the two ends of its descents, Si2–N5 breaks.", "unstable_mode_per_cm": "78i", "that_mode_mostly_changes": ["Si2–N5"], "free_energy_at_25_C_kJ_per_mol": {"ωB97M-V": 50.8, "PBE0-D3(BJ)": 50.4, "r²SCAN-D4": 42.2, "LC-ωPBE-D3(BJ)": 53.6, "CCSD(T)": 55.5, "ωB97M-V in C-PCM": 58.4}, "energy_without_thermal_terms_by_ωB97M-V_kJ_per_mol": -21.1, "centre": "Si2", "centre's_charge": 1.84, "centre's_neighbours": [{"atoms": "Si2–N5", "group": "NH₃, which leaves", "length_ang": 2.621, "bond_order": 0.15, "charge": -0.82, "hydrogen_bonds_accepted": 0}, {"atoms": "Si2–O1", "group": "OH", "length_ang": 1.655, "bond_order": 0.72, "charge": -0.92, "hydrogen_bonds_accepted": 0, "angle_from_the_leaving_atom": 81}, {"atoms": "Si2–O3", "group": "O", "length_ang": 1.577, "bond_order": 0.99, "charge": -1.09, "hydrogen_bonds_accepted": 2, "angle_from_the_leaving_atom": 85}, {"atoms": "Si2–O4", "group": "OH", "length_ang": 1.641, "bond_order": 0.75, "charge": -0.94, "hydrogen_bonds_accepted": 0, "angle_from_the_leaving_atom": 83}, {"atoms": "Si2–N6", "group": "NH₃", "length_ang": 1.896, "bond_order": 0.47, "charge": -0.78, "hydrogen_bonds_accepted": 0, "angle_from_the_leaving_atom": 172}]}, {"point": "the products' complex", "molecules": "SiH₇NO₄ + NH₃ + 2 H₂O", "free_energy_at_25_C_kJ_per_mol": {"ωB97M-V": 0.4, "PBE0-D3(BJ)": 1.0, "r²SCAN-D4": -6.0, "LC-ωPBE-D3(BJ)": 1.1, "CCSD(T)": 1.6, "ωB97M-V in C-PCM": 4.4}, "energy_without_thermal_terms_by_ωB97M-V_kJ_per_mol": -78.2, "centre": "Si2", "centre's_charge": 1.86, "centre's_neighbours": [{"atoms": "Si2–N5", "group": "NH₃, which leaves", "length_ang": 3.841, "bond_order": 0, "charge": -0.83, "hydrogen_bonds_accepted": 1}, {"atoms": "Si2–O1", "group": "OH", "length_ang": 1.694, "bond_order": 0.66, "charge": -0.9, "hydrogen_bonds_accepted": 1}, {"atoms": "Si2–O3", "group": "OH", "length_ang": 1.733, "bond_order": 0.62, "charge": -0.95, "hydrogen_bonds_accepted": 0}, {"atoms": "Si2–O4", "group": "OH", "length_ang": 1.668, "bond_order": 0.71, "charge": -0.92, "hydrogen_bonds_accepted": 1}, {"atoms": "Si2–N6", "group": "NH₃", "length_ang": 2.0, "bond_order": 0.4, "charge": -0.76, "hydrogen_bonds_accepted": 0}, {"atoms": "Si2–O7", "group": "OH", "length_ang": 1.679, "bond_order": 0.69, "charge": -0.93, "hydrogen_bonds_accepted": 0}]}], "barrier": {"at_25_C_kJ_per_mol": {"ωB97M-V": 50.8, "PBE0-D3(BJ)": 50.4, "r²SCAN-D4": 42.2, "LC-ωPBE-D3(BJ)": 53.6, "CCSD(T)": 55.5, "ωB97M-V in C-PCM": 59.2}, "range_over_the_methods_kJ_per_mol": 17.0, "that_range_as_percent_of_ωB97M-V's_barrier": 33, "by_ωB97M-V_it_runs": "from the separate reactants to saddle 2", "its_parts_by_ωB97M-V_kJ_per_mol": {"energy_in_a_vacuum": -9.9, "the_continuum": -11.2, "zero_point_energy": 17.9, "thermal_enthalpy": -3.4, "minus_T_times_entropy": 57.4}, "the_same_rise_by_the_structures'_B3LYP-D4_kJ_per_mol": 45.8}, "rates": [{"celsius": 25, "barrier_by_ωB97M-V_kJ_per_mol": 50.8, "log10_of_the_rate_per_second_with_1_mol_per_L_of_etchant": {"ωB97M-V": 3.9, "PBE0-D3(BJ)": 4.0, "r²SCAN-D4": 5.4, "LC-ωPBE-D3(BJ)": 3.4, "CCSD(T)": 3.1, "ωB97M-V in C-PCM": 2.4}, "log10_of_the_dilute_rate_constant_from_the_separate_reactants_by_ωB97M-V_L_per_mol_s": 3.9}, {"celsius": 80, "barrier_by_ωB97M-V_kJ_per_mol": 61.7, "log10_of_the_rate_per_second_with_1_mol_per_L_of_etchant": {"ωB97M-V": 3.7, "PBE0-D3(BJ)": 3.8, "r²SCAN-D4": 5.0, "LC-ωPBE-D3(BJ)": 3.3, "CCSD(T)": 3.0, "ωB97M-V in C-PCM": 2.5}}], "other_saddles_or_held_points": {"about": "These are the structures' own B3LYP-D4 energies, with no thermal terms, above the reactants' complex. None is on the paths above.", "list": [{"between": ["an adduct", "an adduct"], "is_a_saddle": true, "energy_kJ_per_mol": 24.0, "changing_bonds_ang": ["N–H 1.23", "O–H 1.27"]}, {"between": ["intermediate 1", "an adduct"], "is_a_saddle": true, "energy_kJ_per_mol": 42.2, "changing_bonds_ang": ["O–H 1.13", "O–H 1.30"]}, {"between": ["the reactants' complex", "an adduct"], "is_a_saddle": true, "energy_kJ_per_mol": 47.5, "changing_bonds_ang": ["Si–N 2.41"]}, {"between": ["the products' complex", "an adduct"], "is_a_saddle": true, "energy_kJ_per_mol": 47.7, "changing_bonds_ang": ["Si–N 2.42"]}, {"between": ["an adduct", "an adduct"], "is_a_saddle": true, "energy_kJ_per_mol": 50.7, "changing_bonds_ang": ["N–H 1.32", "O–H 1.20"]}, {"between": ["the reactants' complex", "an adduct"], "is_a_saddle": true, "energy_kJ_per_mol": 52.8, "changing_bonds_ang": ["Si–O 2.26", "O–H 1.03"]}, {"between": ["the products' complex", "an adduct"], "is_a_saddle": true, "energy_kJ_per_mol": 57.5, "changing_bonds_ang": ["Si–N 2.66"]}, {"between": ["an adduct", "an adduct"], "is_a_saddle": true, "energy_kJ_per_mol": 58.1, "changing_bonds_ang": ["Si–N 2.65"]}, {"between": ["an adduct", "an adduct"], "is_a_saddle": true, "energy_kJ_per_mol": 60.2, "changing_bonds_ang": ["N–H 1.30", "O–H 1.22"]}]}, "starts_in_the_search": 10467, "series": ["Si–NH₂, with NH₂ or OH on the centre, in which what changes is the number of OH groups on the centre", "Si(OH)₃ bound to N, in which what changes is the group that leaves", "M(OH)₃–NH₂, in which what changes is the element M", "Si(OH)₃–NH₂ with each etchant"], "structures_ang": {"the separate cluster": ["N -0.417 1.092 0.897", "Si 0.075 -0.104 -0.197", "O 1.586 -0.743 -0.027", "O -1.065 -1.280 -0.042", "O 0.206 0.508 -1.717", "H -0.840 0.843 1.788", "H 0.068 1.985 0.951", "H 1.810 -1.150 0.822", "H -0.874 -2.156 -0.409", "H -0.549 1.004 -2.066"], "the reactants' complex": ["O 1.586 0.774 -1.792", "Si 0.693 0.393 -0.488", "O 0.606 -1.243 -0.398", "O -0.779 1.101 -0.657", "N 1.390 0.972 0.989", "N 0.795 -0.077 -4.208", "O -2.496 0.878 1.451", "O -0.350 0.152 3.003", "O -0.551 -2.321 1.829", "H 1.281 0.450 -2.712", "H 0.156 -1.655 0.384", "H -1.435 1.006 0.080", "H 1.452 1.988 1.080", "H 2.301 0.578 1.233", "H -0.071 -0.621 -4.152", "H 1.490 -0.680 -4.655", "H 0.615 0.693 -4.857", "H 0.343 0.495 2.365", "H -3.085 0.112 1.373", "H -0.075 0.422 3.892", "H -1.837 0.624 2.140", "H -1.490 -2.528 1.704", "H -0.540 -1.512 2.395"], "saddle 1": ["O -1.060 0.537 -1.482", "Si -1.101 0.353 0.149", "O -1.410 1.745 0.990", "O -0.393 -0.883 0.827", "N -2.928 -0.155 0.217", "N 1.274 1.392 0.039", "O 1.118 -0.513 -2.736", "O 1.583 -1.989 -0.499", "O 1.030 -0.536 3.037", "H -0.245 0.240 -1.960", "H -0.646 2.323 1.127", "H 0.500 -0.642 2.192", "H -3.082 -1.052 -0.257", "H -3.258 -0.273 1.182", "H -3.555 0.526 -0.227", "H 1.699 1.569 0.952", "H 1.837 0.665 -0.406", "H 1.859 0.100 -2.852", "H 1.382 -1.098 -1.977", "H 0.811 -1.604 0.028", "H 1.384 -2.932 -0.598", "H 1.805 -0.016 2.777", "H 1.396 2.241 -0.518"], "intermediate 1": ["O 2.027 -0.820 1.035", "Si 0.438 -0.777 0.506", "O -0.073 0.329 -0.533", "O -0.574 -1.991 1.063", "N 0.992 -2.044 -0.884", "N -0.073 0.393 2.077", "O -0.063 0.120 -3.156", "O 0.800 2.819 -0.248", "O -2.546 1.250 -0.231", "H 2.276 -0.286 1.801", "H -0.068 0.205 -2.154", "H -1.121 -1.818 1.841", "H 0.203 -2.312 -1.480", "H 1.388 -2.910 -0.507", "H 0.419 1.291 2.031", "H -1.071 0.624 2.040", "H 0.109 0.001 3.007", "H 1.700 -1.636 -1.501", "H -0.470 0.937 -3.477", "H 0.010 3.338 -0.036", "H -1.625 0.875 -0.353", "H -3.141 0.531 -0.486", "H 0.464 1.880 -0.355"], "saddle 2": ["O 2.268 0.950 -0.096", "Si 0.769 0.551 -0.674", "O -0.546 1.097 0.006", "O 0.732 -0.829 -1.560", "N 0.862 -1.110 1.352", "N 0.963 1.711 -2.160", "O -1.134 -2.662 -0.801", "O -0.483 1.736 2.584", "O -2.483 -0.633 0.404", "H 2.532 0.478 0.706", "H 1.505 -1.902 1.295", "H 0.100 -1.542 -1.287", "H 1.009 -0.671 2.264", "H -0.083 -1.498 1.370", "H 0.135 1.682 -2.764", "H 1.769 1.477 -2.753", "H 1.082 2.689 -1.873", "H -1.648 -2.983 -1.557", "H -1.723 -2.004 -0.345", "H -0.815 2.644 2.638", "H -0.495 1.515 1.607", "H -2.565 -0.748 1.363", "H -1.751 0.051 0.280"], "the products' complex": ["O -1.209 -1.345 -1.016", "Si -0.371 0.119 -1.167", "O 0.970 -0.529 -2.053", "O 0.471 0.651 0.171", "N 3.174 0.450 0.273", "N -1.982 0.895 -0.272", "O -0.766 1.174 -2.412", "O -1.922 -2.064 1.622", "O -0.317 0.001 2.685", "H -0.761 -2.085 -1.450", "H 1.533 -1.143 -1.561", "H 1.480 0.557 0.165", "H 3.553 0.921 1.099", "H 3.497 -0.520 0.316", "H -1.881 1.903 -0.129", "H -2.152 0.479 0.648", "H -2.834 0.756 -0.823", "H -0.814 0.749 3.048", "H 3.632 0.872 -0.539", "H -1.410 -1.367 2.089", "H -1.718 -1.895 0.677", "H -0.152 1.120 -3.159", "H -0.019 0.300 1.786"]}, "run_times": ["search by a learned potential (OrbMol-v2) plus a model of solvation, 2 runs (13 to 23 atoms): 248 to 1,561 s each on 16 vCPUs (AMD EPYC).", "convergence of saddles, with the descents to their ends, by B3LYP-D4 in C-PCM water, in PySCF, 11 runs (23 atoms): 210 to 579 s each on 8 vCPUs (AMD EPYC, Intel Xeon).", "relaxation of the lowest candidates by B3LYP-D4 in C-PCM water, in PySCF, 3 runs (23 atoms): 182 to 268 s each on 8 vCPUs (AMD EPYC).", "vibrations by B3LYP-D4 in C-PCM water, in PySCF, 5 runs (23 atoms): 375 to 578 s each on 16 vCPUs (AMD EPYC, Intel Xeon).", "def2-TZVPD single points in PySCF, in four functionals in SMD water, and in ωB97M-V also in C-PCM and a vacuum, 14 runs (4 to 23 atoms): 14 to 618 s each on 4 vCPUs (AMD EPYC, Intel Xeon).", "search by a learned potential (OrbMol-v2) plus a model of solvation, 2 runs (4 to 10 atoms): 14 to 237 s each on 4 vCPUs (AMD EPYC).", "relaxation of the lowest candidates by B3LYP-D4 in C-PCM water, in PySCF, 3 runs (4 to 13 atoms): 19 to 100 s each on 4 vCPUs (AMD EPYC, Intel Xeon).", "vibrations by B3LYP-D4 in C-PCM water, in PySCF, 3 runs (4 to 13 atoms): 12 to 175 s each on 4 vCPUs (AMD EPYC)."]}